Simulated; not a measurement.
{"series": "Pd clusters on W(110), with half a layer of O in threefold hollows (2×1)", "what_changes": "the number of atoms", "about": "These values are gathered from the members' own records, and the series may have further members that aren't given here. A pair of members is compared in the methods that have both. The methods disagree on it if two put it in opposite orders, each by more than any stated margin, and it's otherwise too close to tell if one is within that margin. Signs are counted likewise. A percentage is null where the mean size is within the margin. Agreement between methods doesn't show that they're right.", "quantities": [{"quantity": "binding of the last atom, against a lone adatom, in eV", "methods_and_checks": ["Slab DFT in our DFT code, on the lowest flat and heaped clusters that a search with learned potentials and DFT found. Each semilocal method relaxed those, and any hybrid's or VASP's values are single points. A positive binding is a gain. One that breaks or much stretches a bond of the slab counts as reacted, and is used only where no other was found, or where most clusters react. A cluster is heaped if an atom sits on top of others, or stands over 1.2 Å above one and clearly further from the slab, so an upright one counts. Any other is called flat, and can be tilted, puckered or even three-dimensional. Either may be a saddle. This method missed our own marks against measurements. In r²SCAN+rVV10, dimers' binding on metals had a median error of 47% (0.09 eV; always guessing the measured median gives 34%), too strong in 6 of 14, with the right sign in 10 of 11 changes over 0.1 eV. Lone atoms' binding, nearly all on metals, had a median error of 26% (0.53 eV; always guessing the measured median gives 15%), too strong in 21 of 26, with the right sign in 48 of 62 changes over 0.1 eV. Whether the flat cluster of six is the lower gave the observed wetting in 50 of 59 pairs, and wrongly said 'wets' in 9 and 'does not wet' in 0, while guessing that metals alone are wetted gets 50. No nitride, silica or passivated face was among these. The search can miss a form's lowest cluster, and the slab, its mesh or a sheet's cell can be too small. A search of twice the effort from another seed, on 25 random pairs whose surface mostly stays intact, ended over 0.1 eV lower for 8 of 129 structures and as much higher for 1 (by at most 1.2 eV, or 11% of that one's binding against free atoms). It found 6 forms that the first hadn't, and missed 3. With a denser mesh (and a metal one layer thicker) or a wider sheet, the binding per atom of 12 clusters of four against free atoms moved by at most 0.09 eV (2%). Heaped less flat moved by at most 0.11 eV (10% of its mean size), but for one case whose new search missed the lowest heap, by 2.0 eV."], "members": [{"member": "2 atoms", "note": "Its own record lists doubts.", "r²SCAN+rVV10": 0.13, "RPBE": 0.08, "PBEsol": 0.16}, {"member": "3 atoms", "note": "Its own record lists doubts.", "r²SCAN+rVV10": 0.26, "RPBE": 0.17, "PBEsol": 0.28}, {"member": "4 atoms", "note": "A reacted structure lies 1.7 eV lower in r²SCAN+rVV10. Its own record lists doubts.", "r²SCAN+rVV10": -1.49, "RPBE": -1.66, "PBEsol": -1.45}, {"member": "5 atoms", "note": "Its flat form's atoms differ in height by 1.1 Å, so that form isn't a level layer. A reacted structure lies 2.8 eV lower in r²SCAN+rVV10. Its own record lists doubts.", "r²SCAN+rVV10": -0.27, "PBEsol": -0.37}, {"member": "6 atoms", "note": "Its flat form's atoms differ in height by 1.2 Å, so that form isn't a level layer. Its own record lists doubts.", "r²SCAN+rVV10": 0.1, "PBEsol": 0.07}], "agreement": {"margin": 0.05, "all methods": {"on_each_member's_sign": {"agree": 5, "disagree": 0}, "on_each_pair's_order": {"agree": 9, "disagree": 0, "too_close_to_tell": 1}}, "PBEsol against r²SCAN+rVV10": {"on_each_member's_sign": {"agree": 5, "disagree": 0}, "on_each_pair's_order": {"agree": 9, "disagree": 0, "too_close_to_tell": 1}, "mean_difference": -0.008, "mean_absolute_difference_as_percent_of_the_mean_size": 9.8, "mean_absolute_difference_in_changes_between_members_as_percent_of_their_mean_size": 8.7}, "RPBE against r²SCAN+rVV10": {"on_each_member's_sign": {"agree": 3, "disagree": 0}, "on_each_pair's_order": {"agree": 3, "disagree": 0}, "mean_difference": -0.103, "mean_absolute_difference_as_percent_of_the_mean_size": 16.5, "mean_absolute_difference_in_changes_between_members_as_percent_of_their_mean_size": 6.9}}}, {"quantity": "energy per atom over the bulk metal, in eV", "methods_and_checks": ["Slab DFT in our DFT code, on the lowest flat and heaped clusters that a search with learned potentials and DFT found. Each semilocal method relaxed those, and any hybrid's or VASP's values are single points. A positive binding is a gain. One that breaks or much stretches a bond of the slab counts as reacted, and is used only where no other was found, or where most clusters react. A cluster is heaped if an atom sits on top of others, or stands over 1.2 Å above one and clearly further from the slab, so an upright one counts. Any other is called flat, and can be tilted, puckered or even three-dimensional. Either may be a saddle. This method missed our own marks against measurements. In r²SCAN+rVV10, dimers' binding on metals had a median error of 47% (0.09 eV; always guessing the measured median gives 34%), too strong in 6 of 14, with the right sign in 10 of 11 changes over 0.1 eV. Lone atoms' binding, nearly all on metals, had a median error of 26% (0.53 eV; always guessing the measured median gives 15%), too strong in 21 of 26, with the right sign in 48 of 62 changes over 0.1 eV. Whether the flat cluster of six is the lower gave the observed wetting in 50 of 59 pairs, and wrongly said 'wets' in 9 and 'does not wet' in 0, while guessing that metals alone are wetted gets 50. No nitride, silica or passivated face was among these. The search can miss a form's lowest cluster, and the slab, its mesh or a sheet's cell can be too small. A search of twice the effort from another seed, on 25 random pairs whose surface mostly stays intact, ended over 0.1 eV lower for 8 of 129 structures and as much higher for 1 (by at most 1.2 eV, or 11% of that one's binding against free atoms). It found 6 forms that the first hadn't, and missed 3. With a denser mesh (and a metal one layer thicker) or a wider sheet, the binding per atom of 12 clusters of four against free atoms moved by at most 0.09 eV (2%). Heaped less flat moved by at most 0.11 eV (10% of its mean size), but for one case whose new search missed the lowest heap, by 2.0 eV."], "members": [{"member": "2 atoms", "note": "Its own record lists doubts.", "r²SCAN+rVV10": 0.15, "RPBE": -0.02, "PBEsol": 0.16}, {"member": "3 atoms", "note": "Its own record lists doubts.", "r²SCAN+rVV10": 0.08, "RPBE": -0.06, "PBEsol": 0.1}, {"member": "4 atoms", "note": "A reacted structure lies 1.7 eV lower in r²SCAN+rVV10. Its own record lists doubts.", "r²SCAN+rVV10": 0.49, "RPBE": 0.38, "PBEsol": 0.5}, {"member": "5 atoms", "note": "Its flat form's atoms differ in height by 1.1 Å, so that form isn't a level layer. A reacted structure lies 2.8 eV lower in r²SCAN+rVV10. Its own record lists doubts.", "r²SCAN+rVV10": 0.49, "PBEsol": 0.52}, {"member": "6 atoms", "note": "Its flat form's atoms differ in height by 1.2 Å, so that form isn't a level layer. Its own record lists doubts.", "r²SCAN+rVV10": 0.43, "RPBE": 0.3, "PBEsol": 0.46}], "agreement": {"margin": 0.04, "all methods": {"on_each_member's_sign": {"agree": 3, "disagree": 1, "too_close_to_tell": 1}, "on_each_pair's_order": {"agree": 7, "disagree": 0, "too_close_to_tell": 3}}, "PBEsol against r²SCAN+rVV10": {"on_each_member's_sign": {"agree": 5, "disagree": 0}, "on_each_pair's_order": {"agree": 8, "disagree": 0, "too_close_to_tell": 2}, "mean_difference": 0.02, "mean_absolute_difference_as_percent_of_the_mean_size": 6.1, "mean_absolute_difference_in_changes_between_members_as_percent_of_their_mean_size": 5.2}, "RPBE against r²SCAN+rVV10": {"on_each_member's_sign": {"agree": 2, "disagree": 1, "too_close_to_tell": 1}, "on_each_pair's_order": {"agree": 5, "disagree": 0, "too_close_to_tell": 1}, "mean_difference": -0.138, "mean_absolute_difference_as_percent_of_the_mean_size": 47.8, "mean_absolute_difference_in_changes_between_members_as_percent_of_their_mean_size": 12.6}}}, {"quantity": "heaped less flat, for the whole cluster (positive if flat is lower), in eV", "methods_and_checks": ["Slab DFT in our DFT code, on the lowest flat and heaped clusters that a search with learned potentials and DFT found. Each semilocal method relaxed those, and any hybrid's or VASP's values are single points. A positive binding is a gain. One that breaks or much stretches a bond of the slab counts as reacted, and is used only where no other was found, or where most clusters react. A cluster is heaped if an atom sits on top of others, or stands over 1.2 Å above one and clearly further from the slab, so an upright one counts. Any other is called flat, and can be tilted, puckered or even three-dimensional. Either may be a saddle. This method missed our own marks against measurements. In r²SCAN+rVV10, dimers' binding on metals had a median error of 47% (0.09 eV; always guessing the measured median gives 34%), too strong in 6 of 14, with the right sign in 10 of 11 changes over 0.1 eV. Lone atoms' binding, nearly all on metals, had a median error of 26% (0.53 eV; always guessing the measured median gives 15%), too strong in 21 of 26, with the right sign in 48 of 62 changes over 0.1 eV. Whether the flat cluster of six is the lower gave the observed wetting in 50 of 59 pairs, and wrongly said 'wets' in 9 and 'does not wet' in 0, while guessing that metals alone are wetted gets 50. No nitride, silica or passivated face was among these. The search can miss a form's lowest cluster, and the slab, its mesh or a sheet's cell can be too small. A search of twice the effort from another seed, on 25 random pairs whose surface mostly stays intact, ended over 0.1 eV lower for 8 of 129 structures and as much higher for 1 (by at most 1.2 eV, or 11% of that one's binding against free atoms). It found 6 forms that the first hadn't, and missed 3. With a denser mesh (and a metal one layer thicker) or a wider sheet, the binding per atom of 12 clusters of four against free atoms moved by at most 0.09 eV (2%). Heaped less flat moved by at most 0.11 eV (10% of its mean size), but for one case whose new search missed the lowest heap, by 2.0 eV."], "members": [{"member": "4 atoms", "note": "A reacted structure lies 1.7 eV lower in r²SCAN+rVV10. Its own record lists doubts.", "r²SCAN+rVV10": 1.63, "RPBE": 1.13, "PBEsol": 1.56}, {"member": "5 atoms", "note": "Its flat form's atoms differ in height by 1.1 Å, so that form isn't a level layer. A reacted structure lies 2.8 eV lower in r²SCAN+rVV10. Its own record lists doubts.", "r²SCAN+rVV10": 0.96, "PBEsol": 0.74}, {"member": "6 atoms", "note": "Its flat form's atoms differ in height by 1.2 Å, so that form isn't a level layer. Its own record lists doubts.", "r²SCAN+rVV10": 1.29, "RPBE": 0.98, "PBEsol": 1.21}], "agreement": {"margin": 0.05, "all methods": {"on_each_member's_sign": {"agree": 3, "disagree": 0}, "on_each_pair's_order": {"agree": 3, "disagree": 0}}, "PBEsol against r²SCAN+rVV10": {"on_each_member's_sign": {"agree": 3, "disagree": 0}, "on_each_pair's_order": {"agree": 3, "disagree": 0}, "mean_difference": -0.123, "mean_absolute_difference_as_percent_of_the_mean_size": 9.5, "mean_absolute_difference_in_changes_between_members_as_percent_of_their_mean_size": 22.4}, "RPBE against r²SCAN+rVV10": {"on_each_member's_sign": {"agree": 2, "disagree": 0}, "on_each_pair's_order": {"agree": 1, "disagree": 0}, "mean_difference": -0.405, "mean_absolute_difference_as_percent_of_the_mean_size": 27.7, "mean_absolute_difference_in_changes_between_members_as_percent_of_their_mean_size": 55.9}}}]}